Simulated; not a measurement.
{"formula": "FrLiAt2", "space_group": "P4/nmm", "property": "relaxed structure and formation energy", "method": {"name": "r²SCAN+rVV10", "program": "our DFT code", "known_error": "On compounds with a large volume per atom in our tests, it missed measured formation enthalpies by 0.06 eV per atom and volumes by 1.7% on average."}, "notes": ["The values with spin–orbit coupling rest on a further run, with no atom moved. All the others leave it out. In our tests on six compounds, our DFT code and VASP differed by 0.01 eV per atom on average in the coupling's effect on the formation energy.", "The hull is built from a list of measured and predicted phases of these elements, in the same method. Most of those were relaxed by a learned potential and then loosely by DFT, which in a few left the potential's cell as it was.", "A label such as At1 counts that element's sites, in the structure's order.", "Nearly all the compounds of At and Fr from which the hull is built are copies of like elements' compounds, so a missing competing phase is likelier than usual.", "Spin–orbit coupling, left out unless a result names it, is strong in At. In our r²SCAN tests it raised four astatides' formation energies by 0.2 eV per At atom, lowered KAtF₄'s by as much, and narrowed the astatides' gaps by up to 0.9 eV.", "Astatine and francium have no stable isotopes, so this crystal is radioactive.", "The gap in r²SCAN+rVV10 is typically 20 to 30% too narrow, by our tests.", "With spin–orbit coupling a gap in r²SCAN+rVV10 is usually too narrow, so it needn't be nearer the real one than the gap without."], "structure": {"origin_choice": 2, "cell": {"a": 5.745, "c": 10.852}, "sites": [["Fr", "2c", 0.25, 0.25, 0.2912], ["Li", "2c", 0.25, 0.25, 0.9111], ["At", "2a", 0.75, 0.25, 0], ["At", "2c", 0.25, 0.25, 0.654]], "relaxed_in": "r²SCAN+rVV10", "before_relaxation": {"source": "a guess, made by putting other elements into another crystal's structure, with its cell estimated from like compounds, by learned potentials and a fit to DFT's volumes", "space_group": "P4/nmm", "origin_choice": 2, "cell": {"a": 5.875, "c": 11.038}, "sites": [["Fr", "2c", 0.25, 0.25, 0.2858], ["Li", "2c", 0.25, 0.25, 0.9091], ["At", "2a", 0.75, 0.25, 0], ["At", "2c", 0.25, 0.25, 0.6577]]}}, "values": {"formation_energy_eV_per_atom": -1.343, "energy_above_hull_meV_per_atom": 10, "band_gap_eV": 2.96, "gap_is_direct": false, "least_direct_gap_eV": 3.36, "density_g_per_cm3": 6.03, "volume_Å3_per_atom": 44.77, "magnetic_order": "none", "formation_energy_with_spin_orbit_eV_per_atom": -1.235, "band_gap_with_spin_orbit_eV": 2.48, "least_direct_gap_with_spin_orbit_eV": 2.48, "dimensions_of_bonding": 3, "is_polar": false, "nearest_neighbours_Å": {"Li–At": 2.79, "Fr–At": 3.94}, "neighbours": {"Fr": "9 At (1 at 3.94, 4 at 4.11 and 4 at 4.27 Å) and 1 Li at 4.13 Å", "Li": "5 At (1 at 2.79 and 4 at 3.03 Å) [LiAt₅ square pyramid]", "At1": "4 Li at 3.03 Å and 4 Fr at 4.27 Å", "At2": "1 Li at 2.79 Å and 5 Fr (1 at 3.94 and 4 at 4.11 Å)"}, "lowest_mixture_of_other_formulas": [{"formula": "FrLi2At3", "space_group": "Cmcm", "share_of_atoms": 0.75, "formation_energy_eV_per_atom": -1.286, "structure_is_by_analogy": true}, {"formula": "FrAt", "space_group": "Pm-3m", "share_of_atoms": 0.25, "formation_energy_eV_per_atom": -1.557, "structure_is_by_analogy": true}], "energy_above_that_mixture_meV_per_atom": 10}, "notes_on_the_results": {"notes": ["DFT reaches this structure both by itself and after a learned potential has taken the relaxation's first steps. No distortion of lower symmetry was looked for, except any that an order of spins or orbitals brings, so the crystal may be unstable against one.", "The formation energy is relative to bcc Fr (a calculated form, as the solid has never been made), bcc Li and solid At₂ (a calculated form, as the solid has never been made).", "Another structure of this formula, one built by analogy with a form of CsLiI₂, in space group Cmc2_1, lies 1 meV per atom below the crystal, which counts as a tie, and has nearly the same volume.", "The relaxed crystal is itself among the listed phases, one built by analogy with a form of CsLiBr₂.", "No moments survive from a start with parallel spins.", "The band gap is indirect, from A to Γ. The least direct gap lies at Γ."]}, "run_times": {"relaxation_and_ground_state": ["The learned potential PET-MAD, first guess at the structure, which DFT may not use (8 atoms): 22 s on 4 vCPUs (Intel Xeon).", "Our DFT code, r²SCAN+rVV10 single point, 3 runs (8 atoms): from 23 s (16 k-points) to 89 s (32 k-points, spin-polarised) on 4 vCPUs (Intel Xeon), summing to 3.1 min.", "Our DFT code, r²SCAN+rVV10 relaxation, 2 runs (8 atoms): 2.0 min (16 k-points, 6 steps) and 8.7 min (32 k-points, 21 steps) on 4 vCPUs (Intel Xeon).", "Our DFT code, r²SCAN+rVV10 relaxation (8 atoms, 100 k-points, 3 steps): 32 s on 16 vCPUs (Intel Xeon).", "Our DFT code, r²SCAN+rVV10 single point with band energies, 5 runs (8 atoms, 36 k-points): from 29 s (bands at 6 k-points) to 53 s (bands at 43 k-points) on 4 vCPUs (Intel Xeon), summing to 3.0 min.", "Our DFT code, r²SCAN+rVV10+SOC single point with band energies, 2 runs (8 atoms, 16 k-points): 69 s (bands at 10 k-points) and 5.3 min (with a search for the band edges over many further k-points) on 16 vCPUs (Intel Xeon).", "Together these used 3.0 vCPU-hours."]}}